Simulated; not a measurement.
{"formula": "NbMoPt6", "space_group": "Pmm2", "property": "Bader charges", "method": {"name": "r²SCAN, with Bader's analysis of the density", "program": "our DFT code", "known_error": "In our tests on over 100 crystals, our DFT code's and VASP's mean charges of an element differed by 0.01 e in the median, and by about 0.3 e at most, in perchlorates, where our DFT code's match a calculation with all the electrons."}, "notes": ["A Bader charge is not an oxidation state: in a salt it's usually smaller, and in an alloy it also counts how the atoms share the space.", "Our own script averages the atoms' charges, and gives any maximum of the density on a bond between two like atoms of a non-metal or metalloid to those atoms.", "Electrons between the atoms, as in an electride, count as an atom's unless the density has a maximum there.", "The values leave out spin–orbit coupling."], "values": {"mean_charges_e": {"Nb": 1.73, "Mo": 1.28, "Pt": -0.5}, "mean_basin_volumes_Å3": {"Nb": 11.6, "Mo": 12.3, "Pt": 16.6}}, "structure": {"cell": {"a": 4.58, "b": 5.526, "c": 4.874}, "sites": [["Nb", "1a", 0, 0, 0], ["Mo", "1d", 0.5, 0.5, 0.3186], ["Pt", "1b", 0, 0.5, 0.0118], ["Pt", "1c", 0.5, 0, 0.3166], ["Pt", "2g", 0, 0.2533, 0.4967], ["Pt", "2h", 0.5, 0.2525, 0.8227]], "relaxed_in": "r²SCAN", "starting_structure": "a guess, made by putting other elements into another crystal's structure, and relaxing or resizing it with learned potentials"}, "ground_state": {"method": "r²SCAN", "program": "our DFT code", "energy_above_hull_meV_per_atom": 11, "magnetic_order": "none"}, "run_times": {"this_property": ["Our DFT code, r²SCAN single point with Bader charges (8 atoms, 756 k-points): 48 s on 4 vCPUs (AMD EPYC)."]}}